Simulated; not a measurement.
{"material": "P-4m2 Si₃Ge(110) [diamond structure (100)] on Pm-3m KZnF₃(100)", "family": "junctions of semiconductors and insulators", "design": {"substrate": "KZnF3", "film": "Si3Ge", "fit": 1}, "method": "One abrupt interface between two stoichiometric slabs in vacuum, at 0 K, with the film strained to the substrate. Indices are on the axes of each space group's standard setting. Each crystal was relaxed beforehand in r²SCAN+rVV10 in VASP. The learned potential PET-MAD ranked its faces and endings, and with D3 chose the arrangement, and but for magnetic metals and some other magnets set the film's thinning and inner displacements and each slab's far face, which DFT holds as they are. r²SCAN+rVV10 in our DFT code (PAW, 480 eV, dipole correction) relaxed up to 6 Å on each side of the interface, and the same atoms of each slab alone, for up to three pairs of endings. The values are those of the pair with the highest work of separation less the cost of its two cuts, which is the potential's less what the bare slabs gain in DFT. Band edges are those of the unstrained bulk crystals in HSE06, plus any spin–orbit shift from r²SCAN in VASP, lined up by the atoms' potentials in each slab's middle, and followed to the interface along any field there.", "check_against_measurements": {"summary": "The valence offsets were compared with published measurements on 103 pairs, whatever face was measured, and the conduction offsets on 40, many of them derived from measured gaps. They were 0.91 and 0.93 eV off (root mean square). Half of the valence offsets were within 0.38 eV, but 19 missed by over 1 eV, and the worst by 3.9 eV. Sorted afterwards, those with a face that is said to be made neutral by a partly filled plane, or with a warning of a field, did no better than predicting no change, and those with a gap of over 6 eV were about 1.2 eV off. The work and the dipole are unchecked. About a fifth of the library was added after this comparison: most of its magnets, ordered alloys and semimetals, every crystal of over 24 atoms, and those with Pr, Nd or a noble gas.", "properties": {"valence offset": {"bar": "missed, with a mean error in a change of 0.92 eV, against a bar of 0.35 and 1.76 for predicting no change", "least_change_taken_as_resolved": "0.95 eV"}, "conduction offset": {"bar": "missed, with a mean error in a change of 0.70 eV, against a bar of 0.35 and 1.42 for predicting no change", "least_change_taken_as_resolved": "0.95 eV"}}}, "warnings": ["Under this face, Si₃Ge's ordered cell has planes with unlike shares of Si and Ge, where a random alloy's are alike. So its bare levels and the values belong to this ordering and ending, and needn't be the alloy's.", "Si₃Ge is a small ordered cell, which stands for a crystal whose mixed atoms are usually disordered. Its gap and band edges may differ from a random one's by a few tenths of an eV.", "Nothing tests how far the two crystals would react in time, or whether this interface could be grown. Other faces, endings or oxygen contents can give very different values."], "caution": "Some of these results are doubtful; see the notes after them.", "substrate": {"formula": "KZnF3", "space_group": "Pm-3m", "lattice_lengths_A": [4.034, 4.034, 4.034], "face": "(100)", "cells_in_the_ending": 1, "outer_planes_before_relaxing": "ZnF₂, KF at 2.0 Å", "on_the_relaxed_bare_face": "each element's outermost atom lies at a depth of 0.0 Å for F, 0.1 Å for Zn and 2.0 Å for K", "hse06_gap_eV": 6.38, "r2scan_rvv10_gap_without_spin_orbit_coupling_eV": 4.61, "spin_orbit_coupling_included": true, "bare_ionisation_energy_eV": 8.44, "bare_electron_affinity_eV": 2.06}, "film": {"formula": "Si3Ge", "space_group": "P-4m2", "lattice_lengths_A": [3.868, 3.868, 5.496], "face": "(110)", "cells_in_the_ending": 1, "outer_planes_before_relaxing": "Si, SiGe at 1.4 Å, Si₂ at 2.7 Å (the cut goes through a plane of Si₂, and leaves it partly filled, with Si)", "on_the_relaxed_bare_face": "each element's outermost atom lies at a depth of 0.0 Å for Si and 1.3 Å for Ge", "note": "The lattice lengths are the unstrained crystal's, and the bare levels the strained film's.", "hse06_gap_eV": 0.82, "r2scan_rvv10_gap_without_spin_orbit_coupling_eV": 0.47, "spin_orbit_coupling_included": true, "bare_ionisation_energy_eV": 5.13, "bare_electron_affinity_eV": 4.31}, "fit": "1 cell of Si₃Ge(110) on 2 of KZnF₃(100), with [001] along [011], in 32.6 Å² and 90 atoms; the film is strained by +4.3% and +3.8% in the plane and −3.6% along its normal", "values": {"valence_offset_eV": 2.99, "conduction_offset_eV": -2.56, "work_of_separation_J_per_m2": 1.13, "shortest_distance_across_A": 1.67, "interface_dipole_eV": -0.31, "alignment": "straddling (type I), with the lower conduction edge in Si₃Ge and the higher valence edge in Si₃Ge"}, "standard_errors": {}, "definitions": {"valence_offset_eV": "The film's valence edge less the substrate's.", "conduction_offset_eV": "The film's conduction edge less the substrate's.", "work_of_separation_J_per_m2": "The energy to part the interface into two relaxed slabs, with the film still strained.", "shortest_distance_across_A": "The shortest distance between an atom of the substrate and one of the film.", "interface_dipole_eV": "How far joining raises the film's levels against the substrate's, from where a common vacuum level puts them."}, "search": ["the learned potential PET-MAD, with D3's dispersion, relaxed 32 placings of 2 pairs of endings, and has a work of separation of 1.03 J/m² for this one", "KZnF₃ ends, before relaxing and in one cell of its face, in ZnF₂, KF at 2.0 Å", "Si₃Ge ends, before relaxing and in one cell of its face, in Si, SiGe at 1.4 Å, Si₂ at 2.7 Å (the cut goes through a plane of Si₂, and leaves it partly filled, with Si)", "Si₃Ge's indices are on its ordered cell's axes, and its (110) is the (100) face of its parent diamond structure", "the far face of Si₃Ge, away from the interface, is capped with hydrogen, which the count of atoms includes"], "other_endings": ["in the same DFT with KZnF₃ ending in KF, ZnF₂ at 2.0 Å, which ranks 0.80 J/m² behind: valence offset +5.32 eV, conduction offset −0.24 eV, dipole +3.44 eV and work of separation 0.33 J/m², with a bare ionisation energy of 7.01 eV for KZnF₃ and Si–F nearest across (its joined cell's furthest atom, of Si, moved 0.54 Å; less sure, for a field in a slab and next to no gap in the joined cell)"], "bonding": "shortest distance across 1.67 Å (Si–F, the film's atom first); contacts within 1.17 times their covalent radii and 0.7 Å of both atoms' shortest: Si–F 3.1 per nm² at 1.67 Å, Si–Zn 3.1 per nm² at 2.45 Å, Ge–Zn 3.1 per nm² at 2.52 Å", "structure": {"cell_A": [[4.034, 4.034, 0.0], [-4.034, 4.034, 0.0], [0.0, 0.0, 57.6]], "symbols": "K F Zn F F K F Zn F F K F Zn F F K F Zn F F K F Zn F F K F Zn F F K F Zn F F K F Zn F F K F Zn F F K F Zn F F Si Ge Si Si Si Ge Si Si Si Ge Si Si Si Ge Si Si Si Ge Si Si Si Ge Si Si Si Ge Si Si Si Ge Si Si Si Ge Si Si H H H H", "substrate_atoms": 50, "positions_from_the_learned_potential_A": [[4.03, 4.03, 6.98], [2.01, 2.02, 6.81], [2.01, 2.02, 8.8], [-0.0, 2.01, 8.85], [-2.02, 4.03, 8.85], [-0.0, 8.06, 10.87], [-2.02, 6.05, 10.83], [2.02, 2.02, 12.85], [0.0, 2.02, 12.85], [-2.02, 4.03, 12.85], [0.0, 0.0, 14.87], [2.02, 2.02, 14.87], [2.02, 2.02, 16.88], [0.0, 2.02, 16.88], [-2.02, 4.03, 16.88], [0.0, 0.0, 18.9], [2.02, 2.02, 18.9], [-2.01, 6.05, 20.93], [0.0, 2.02, 20.98], [-2.01, 4.04, 20.92], [0.0, 8.03, 22.81], [-1.77, 6.02, 22.99], [1.77, 2.0, 24.98], [0.01, 2.14, 24.26], [-2.26, 3.98, 24.84], [-0.0, 4.03, 6.98], [2.01, 6.05, 6.81], [2.01, 6.05, 8.8], [-0.0, 6.05, 8.85], [2.01, 4.03, 8.85], [-0.0, 4.03, 10.87], [2.02, 6.05, 10.83], [-2.02, 2.02, 12.85], [0.0, 6.05, 12.85], [2.02, 4.03, 12.85], [0.0, 4.03, 14.87], [-2.02, 2.02, 14.87], [-2.02, 2.02, 16.88], [0.0, 6.05, 16.88], [2.02, 4.03, 16.88], [0.0, 4.03, 18.9], [-2.02, 2.02, 18.9], [2.01, 6.05, 20.91], [-0.0, 6.06, 20.82], [2.01, 4.03, 20.92], [0.0, 4.12, 22.77], [1.77, 6.03, 22.95], [-1.78, 1.99, 24.9], [0.01, 5.52, 25.32], [2.25, 4.0, 24.83], [-2.03, 4.17, 49.9], [-2.0, 2.21, 48.58], [-2.0, 6.05, 48.54], [0.03, 2.13, 47.26], [0.02, 6.1, 47.26], [0.01, 0.08, 45.94], [0.03, 4.11, 45.93], [-1.98, 4.13, 44.62], [2.02, 4.08, 44.61], [-2.0, 2.09, 43.29], [2.04, 2.09, 43.3], [0.05, 2.1, 41.98], [-0.01, 6.11, 41.98], [0.02, 0.07, 40.65], [0.02, 4.1, 40.67], [-1.97, 4.12, 39.34], [2.01, 4.09, 39.34], [-2.0, 2.09, 38.02], [2.04, 2.09, 38.03], [0.05, 2.1, 36.71], [-0.01, 6.11, 36.71], [0.02, 0.07, 35.38], [0.02, 4.1, 35.4], [-1.97, 4.12, 34.07], [2.01, 4.09, 34.07], [-2.0, 2.09, 32.75], [2.04, 2.09, 32.76], [0.05, 2.11, 31.42], [-0.01, 6.11, 31.44], [0.02, 0.06, 30.1], [0.02, 4.13, 30.12], [-1.95, 4.14, 28.77], [2.0, 4.11, 28.76], [-1.69, 2.11, 27.4], [1.85, 2.1, 27.45], [0.05, 6.02, 26.93], [-3.25, 4.17, 50.75], [-0.84, 4.17, 50.79], [2.07, 5.07, 49.57], [2.06, 3.18, 49.47]], "relaxed_positions_A": [[4.03, 4.03, 6.98], [2.01, 2.02, 6.81], [2.01, 2.02, 8.8], [-0.0, 2.01, 8.85], [-2.02, 4.03, 8.85], [-0.0, 8.06, 10.87], [-2.02, 6.05, 10.83], [2.02, 2.02, 12.85], [0.0, 2.02, 12.85], [-2.02, 4.03, 12.85], [0.0, 0.0, 14.87], [2.02, 2.02, 14.87], [2.02, 2.02, 16.88], [0.0, 2.02, 16.88], [-2.02, 4.03, 16.88], [0.0, 0.0, 18.9], [2.02, 2.02, 18.9], [-2.01, 6.05, 20.94], [0.01, 2.02, 20.97], [-2.01, 4.03, 20.9], [0.01, 8.03, 22.81], [-1.76, 6.01, 22.96], [1.77, 1.99, 25.0], [0.02, 2.14, 24.24], [-2.27, 3.95, 24.8], [-0.0, 4.03, 6.98], [2.01, 6.05, 6.81], [2.01, 6.05, 8.8], [-0.0, 6.05, 8.85], [2.01, 4.03, 8.85], [-0.0, 4.03, 10.87], [2.02, 6.05, 10.83], [-2.02, 2.02, 12.85], [0.0, 6.05, 12.85], [2.02, 4.03, 12.85], [0.0, 4.03, 14.87], [-2.02, 2.02, 14.87], [-2.02, 2.02, 16.88], [0.0, 6.05, 16.88], [2.02, 4.03, 16.88], [0.0, 4.03, 18.9], [-2.02, 2.02, 18.9], [2.02, 6.05, 20.92], [0.0, 6.06, 20.79], [2.02, 4.03, 20.89], [0.0, 4.12, 22.77], [1.78, 6.01, 22.92], [-1.77, 1.98, 24.89], [0.04, 5.4, 25.36], [2.3, 3.99, 24.81], [-2.08, 4.22, 49.93], [-2.04, 2.26, 48.61], [-2.04, 6.1, 48.57], [-0.02, 2.17, 47.29], [-0.03, 6.14, 47.29], [-0.04, 0.12, 45.97], [-0.02, 4.16, 45.96], [-2.02, 4.18, 44.65], [1.97, 4.13, 44.64], [-2.04, 2.13, 43.32], [1.99, 2.14, 43.33], [0.0, 2.15, 42.01], [-0.05, 6.16, 42.01], [-0.03, 0.12, 40.68], [-0.03, 4.15, 40.7], [-2.02, 4.16, 39.37], [1.96, 4.14, 39.37], [-2.04, 2.13, 38.05], [1.99, 2.14, 38.06], [0.0, 2.15, 36.74], [-0.05, 6.16, 36.74], [-0.03, 0.12, 35.41], [-0.03, 4.15, 35.43], [-2.02, 4.16, 34.1], [1.96, 4.14, 34.1], [-2.04, 2.13, 32.78], [1.99, 2.14, 32.79], [-0.0, 2.15, 31.45], [-0.05, 6.15, 31.46], [-0.05, 0.11, 30.12], [-0.04, 4.16, 30.14], [-2.02, 4.16, 28.8], [1.93, 4.14, 28.78], [-1.65, 2.16, 27.41], [1.91, 2.13, 27.44], [0.11, 6.02, 26.91], [-3.3, 4.22, 50.78], [-0.88, 4.22, 50.82], [2.02, 5.12, 49.6], [2.01, 3.23, 49.5]], "largest_force_eV_per_A": 0.067}, "notes_on_the_results": {"warnings": ["Si₃Ge's bare levels, and so the dipole, are those of its partly filled plane, and may be far from a real surface's. So may the line-up, where the crystals hardly bond."]}, "run_times": ["structure search with the learned potential PET-MAD and D3 (90 atoms): 208 s on 16 vCPUs (AMD EPYC).", "r²SCAN+rVV10 potentials and edges of a bulk crystal in our DFT code, 2 runs (4 to 5 atoms): 4 to 6 s each on 16 vCPUs (AMD EPYC).", "HSE06 band edges of a bulk crystal in our DFT code, 2 runs (4 to 5 atoms): 7 s each on 16 vCPUs (AMD EPYC).", "r²SCAN+rVV10 relaxation of a slab in our DFT code, 5 runs (40 to 90 atoms): 20 to 361 s each on 16 vCPUs (AMD EPYC, Intel Xeon).", "r²SCAN+rVV10 single point of a slab in our DFT code, 5 runs (40 to 90 atoms): 13 to 109 s each on 16 vCPUs (AMD EPYC)."]}